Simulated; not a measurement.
{"material": "Pnma GdGaO₃(110) on Pca2₁ Bi₂MoO₆(120)", "family": "junctions of semiconductors and insulators", "design": {"substrate": "Bi2MoO6", "film": "GdGaO3", "fit": 1}, "method": "One abrupt interface between two stoichiometric slabs in vacuum, at 0 K, with the film strained to the substrate. Indices are on the axes of each space group's standard setting. Each crystal was relaxed beforehand in r²SCAN+rVV10 in VASP. The learned potential PET-MAD ranked its faces and endings, and with D3 chose the arrangement, and but for magnetic metals and some other magnets set the film's thinning and inner displacements and each slab's far face, which DFT holds as they are. r²SCAN+rVV10 in our DFT code (PAW, 480 eV, dipole correction) relaxed up to 6 Å on each side of the interface, and the same atoms of each slab alone, for up to three pairs of endings. The values are those of the pair with the highest work of separation less the cost of its two cuts, which is the potential's less what the bare slabs gain in DFT. Band edges are those of the unstrained bulk crystals in HSE06, plus any spin–orbit shift from r²SCAN in VASP, lined up by the atoms' potentials in each slab's middle, and followed to the interface along any field there.", "check_against_measurements": {"summary": "The valence offsets were compared with published measurements on 103 pairs, whatever face was measured, and the conduction offsets on 40, many of them derived from measured gaps. They were 0.91 and 0.93 eV off (root mean square). Half of the valence offsets were within 0.38 eV, but 19 missed by over 1 eV, and the worst by 3.9 eV. Sorted afterwards, those with a face that is said to be made neutral by a partly filled plane, or with a warning of a field, did no better than predicting no change, and those with a gap of over 6 eV were about 1.2 eV off. The work and the dipole are unchecked. About a fifth of the library was added after this comparison: most of its magnets, ordered alloys and semimetals, every crystal of over 24 atoms, and those with Pr, Nd or a noble gas.", "properties": {"valence offset": {"bar": "missed, with a mean error in a change of 0.92 eV, against a bar of 0.35 and 1.76 for predicting no change", "least_change_taken_as_resolved": "0.95 eV"}, "conduction offset": {"bar": "missed, with a mean error in a change of 0.70 eV, against a bar of 0.35 and 1.42 for predicting no change", "least_change_taken_as_resolved": "0.95 eV"}}}, "known_limit": "Where our DFT code holds a lanthanide's 4f shell in the core, it uses pslibrary's PAW files with an added f projector. That projector was set by agreement with VASP, so a repeat in VASP isn't wholly independent.", "warnings": ["The 4f electrons of Gd are held in the core, as for a trivalent atom, by pslibrary's PAW files with an added f projector that was set by agreement with VASP.", "Only those faces of Bi₂MoO₆ that have small cells were tried, so it may have one of lower energy.", "Nothing tests how far the two crystals would react in time, or whether this interface could be grown. Other faces, endings or oxygen contents can give very different values."], "caution": "Some of these results are doubtful; see the notes after them.", "substrate": {"formula": "Bi2MoO6", "space_group": "Pca2_1", "lattice_lengths_A": [5.474, 16.184, 5.473], "face": "(120)", "cells_in_the_ending": 1, "outer_planes_before_relaxing": "O₂, Mo at 1.0 Å, Bi₂O at 1.7 Å, O₇ at 2.1 Å (the cut goes through a plane of O₉, and leaves it partly filled, with O₂)", "on_the_relaxed_bare_face": "each element's outermost atom lies at a depth of 0.0 Å for O, 1.5 Å for Mo and 2.3 Å for Bi", "hse06_gap_eV": 3.05, "r2scan_rvv10_gap_without_spin_orbit_coupling_eV": 2.25, "spin_orbit_coupling_included": true, "bare_ionisation_energy_eV": 7.66, "bare_electron_affinity_eV": 4.62}, "film": {"formula": "GdGaO3", "space_group": "Pnma", "lattice_lengths_A": [5.528, 7.578, 5.285], "face": "(110)", "cells_in_the_ending": 1, "outer_planes_before_relaxing": "O₂, GdO at 0.5 Å, Ga₂ at 1.3 Å, GdO at 2.0 Å (the cut goes through a plane of GdO₄, and leaves it partly filled, with O₂)", "on_the_relaxed_bare_face": "each element's outermost atom lies at a depth of 0.0 Å for O, 0.4 Å for Gd and 1.1 Å for Ga", "note": "The lattice lengths are the unstrained crystal's, and the bare levels the strained film's.", "hse06_gap_eV": 5.82, "r2scan_rvv10_gap_without_spin_orbit_coupling_eV": 4.77, "spin_orbit_coupling_included": true, "bare_ionisation_energy_eV": 7.91, "bare_electron_affinity_eV": 2.08}, "fit": "2 cells of GdGaO₃(110) on 1 of Bi₂MoO₆(120), with [001] along [001], in 106.9 Å² and 324 atoms; the film is strained by +4.2% and +3.6% in the plane and −2.1% along its normal", "values": {"valence_offset_eV": -0.35, "conduction_offset_eV": 2.42, "work_of_separation_J_per_m2": 1.43, "shortest_distance_across_A": 2.02, "interface_dipole_eV": -0.11, "alignment": "straddling (type I), with the lower conduction edge in Bi₂MoO₆ and the higher valence edge in Bi₂MoO₆"}, "standard_errors": {"work_of_separation_J_per_m2": 0.03, "valence_offset_eV": 0.02, "conduction_offset_eV": 0.02, "interface_dipole_eV": 0.23, "shortest_distance_across_A": 0.03}, "definitions": {"valence_offset_eV": "The film's valence edge less the substrate's.", "conduction_offset_eV": "The film's conduction edge less the substrate's.", "work_of_separation_J_per_m2": "The energy to part the interface into two relaxed slabs, with the film still strained.", "shortest_distance_across_A": "The shortest distance between an atom of the substrate and one of the film.", "interface_dipole_eV": "How far joining raises the film's levels against the substrate's, from where a common vacuum level puts them.", "standard_errors": "Rough allowances for tied endings, a field in a slab, charge in r²SCAN's bands or a semimetal's gap on the k-mesh. They aren't statistical, and leave out the method's own error."}, "search": ["the learned potential PET-MAD, with D3's dispersion, relaxed 128 placings of 4 pairs of endings, and has a work of separation of 1.45 J/m² for this one", "Bi₂MoO₆ ends, before relaxing and in one cell of its face, in O₂, Mo at 1.0 Å, Bi₂O at 1.7 Å, O₇ at 2.1 Å (the cut goes through a plane of O₉, and leaves it partly filled, with O₂)", "GdGaO₃ ends, before relaxing and in one cell of its face, in O₂, GdO at 0.5 Å, Ga₂ at 1.3 Å, GdO at 2.0 Å (the cut goes through a plane of GdO₄, and leaves it partly filled, with O₂)", "the potential has no spin, and was given Y in place of Gd"], "other_endings": ["in the same DFT with Bi₂MoO₆ ending in O₂, Bi at 0.4 Å, Mo at 1.0 Å, BiO at 1.7 Å (the cut goes through a plane of O₉, and leaves it partly filled, with O₂), which ranks 0.02 J/m² behind: valence offset −0.31 eV, conduction offset +2.47 eV, dipole +0.34 eV and work of separation 1.38 J/m², with a bare ionisation energy of 7.26 eV for Bi₂MoO₆ and Ga–O nearest across (its joined cell's furthest atom, of Gd, moved 2.18 Å; less sure, for a rearranged joined cell, the start of a reaction or of mixing and an unsettled relaxation)", "in the same DFT with GdGaO₃ ending in GdO, O at 0.4 Å, O at 0.7 Å, Ga₂ at 1.4 Å (the cut goes through a plane of Gd₂O₄, and leaves it partly filled, with GdO₂), which ranks 0.16 J/m² behind: valence offset −0.30 eV, conduction offset +2.48 eV, dipole −0.84 eV and work of separation 1.32 J/m², with a bare ionisation energy of 7.11 eV for GdGaO₃ and Ga–O nearest across (its joined cell's furthest atom, of O, moved 1.21 Å; less sure, for a rearranged joined cell and a rearranged bare slab)", "another pair of endings ties with the first, in this ranking or in the potential's alone, so its values could have come first"], "bonding": "shortest distance across 2.02 Å (Ga–O, the film's atom first); contacts within 1.17 times their covalent radii and 0.7 Å of both atoms' shortest: Ga–O 2.8 per nm² at 2.02–2.06 Å, O–Mo 0.9 per nm² at 2.05 Å, O–Bi 4.7 per nm² at 2.09–2.46 Å, Gd–O 6.5 per nm² at 2.29–2.85 Å", "structure": {"cell_A": [[5.473, 0.0, 0.0], [0.0, 19.539, 0.0], [0.0, 0.0, 53.76]], "symbols": "O O Mo Bi Bi O O O O O O O O Bi Bi O O Mo Mo O Bi O Bi O O O O O O O O O O Bi Bi Mo Mo Bi Bi O O O O O O O O O O Bi Bi O O Mo Mo O Bi O Bi O O O O O O O O O O Bi Bi Mo Mo Bi Bi O O O O O O O O O O Bi Bi O O Mo Mo O Bi O Bi O O O O O O O O O O Bi Bi Mo Mo Bi Bi O O O O O O O O O O Bi Bi O O Mo Mo O Bi O Bi O O O O O O O O Bi Bi Mo O O O O Gd O Ga Ga O Gd O O O O Gd O Ga Ga O Gd O O O O Gd O Ga Ga O Gd O O O O Gd O Ga Ga O Gd O O O O Gd O Ga Ga O Gd O O O O Gd O Ga Ga O Gd O O O O Gd O Ga Ga O Gd O O O O Gd O Ga Ga O Gd O O O O Gd O Ga Ga O Gd O O O O Gd O Ga Ga O Gd O O O O Gd O Ga Ga O Gd O O O O Gd O Ga Ga O Gd O O O O Gd O Ga Ga O Gd O O O O Gd O Ga Ga O Gd O O O O Gd O Ga Ga O Gd O O O O Gd O Ga Ga O Gd O O O O Gd O Ga Ga O Gd O O O O Gd O Ga Ga O Gd O O", "substrate_atoms": 144, "positions_from_the_learned_potential_A": [[3.65, 7.04, 7.6], [0.16, 5.18, 7.06], [5.08, 6.28, 8.24], [2.81, 11.96, 9.23], [0.2, 2.27, 9.05], [0.63, 7.69, 8.75], [0.79, 13.96, 8.91], [3.6, 3.03, 9.32], [1.78, 5.24, 9.23], [1.47, 10.36, 9.4], [4.47, 0.55, 9.53], [1.57, 0.43, 9.41], [4.08, 10.3, 9.48], [2.61, 8.44, 9.52], [0.21, 18.34, 9.77], [4.46, 5.44, 9.79], [4.04, 15.3, 9.83], [2.77, 4.37, 10.31], [5.34, 14.27, 10.35], [1.31, 3.13, 10.85], [2.8, 0.66, 11.16], [1.83, 12.81, 11.1], [5.44, 10.23, 11.18], [1.53, 8.38, 11.5], [4.36, 18.23, 11.52], [1.62, 18.22, 11.48], [4.28, 8.36, 11.56], [4.47, 12.76, 10.93], [0.66, 15.28, 11.64], [4.13, 3.13, 11.8], [2.78, 5.42, 11.79], [0.52, 1.04, 12.1], [3.26, 10.81, 12.16], [2.86, 16.43, 12.09], [0.1, 6.64, 12.06], [2.79, 12.48, 12.62], [0.07, 2.75, 12.75], [2.8, 8.71, 13.3], [0.03, 18.65, 13.36], [0.58, 4.41, 13.3], [3.45, 14.11, 13.13], [0.51, 9.78, 13.7], [1.47, 12.21, 13.74], [3.34, 19.48, 13.74], [2.03, 2.37, 13.81], [1.55, 6.95, 13.83], [4.35, 16.72, 13.84], [1.61, 16.67, 13.91], [4.28, 6.89, 13.91], [2.75, 5.15, 14.19], [0.08, 14.91, 14.2], [4.77, 2.1, 14.2], [4.2, 11.83, 14.29], [2.84, 1.27, 14.95], [0.1, 11.0, 15.04], [1.47, 0.44, 15.69], [2.81, 16.9, 15.78], [2.03, 10.17, 15.78], [0.02, 7.12, 15.8], [1.55, 5.38, 16.07], [4.35, 15.14, 16.08], [1.61, 15.09, 16.14], [4.28, 5.32, 16.16], [4.77, 9.9, 16.17], [0.6, 12.32, 16.24], [4.2, 0.06, 16.24], [3.25, 2.49, 16.28], [0.6, 17.61, 16.51], [3.25, 7.83, 16.58], [2.81, 13.27, 16.63], [0.02, 3.49, 16.64], [2.84, 9.52, 17.22], [0.1, 19.22, 17.29], [2.75, 5.72, 17.87], [0.08, 15.47, 17.89], [0.51, 1.38, 17.93], [3.34, 11.13, 18.01], [0.51, 6.71, 18.24], [1.47, 9.14, 18.27], [3.34, 16.42, 18.28], [2.03, 18.84, 18.34], [1.55, 3.88, 18.36], [4.35, 13.65, 18.37], [1.61, 13.6, 18.44], [4.28, 3.82, 18.44], [2.75, 2.08, 18.72], [0.08, 11.84, 18.74], [4.77, 18.57, 18.74], [4.2, 8.77, 18.83], [2.84, 17.74, 19.48], [0.1, 7.93, 19.57], [1.47, 16.91, 20.22], [2.81, 13.83, 20.31], [2.03, 7.1, 20.31], [0.02, 4.05, 20.33], [1.55, 2.31, 20.61], [4.35, 12.07, 20.61], [1.59, 12.08, 20.77], [4.33, 2.24, 20.64], [4.74, 6.84, 20.68], [0.57, 9.25, 20.8], [4.21, 16.36, 20.87], [3.32, 18.91, 20.8], [0.98, 14.63, 21.59], [3.18, 4.75, 21.06], [2.7, 10.06, 21.23], [0.17, 0.46, 21.08], [2.8, 6.39, 21.73], [0.06, 16.13, 22.05], [2.9, 2.51, 22.46], [0.09, 12.26, 22.43], [0.71, 17.7, 22.59], [3.24, 8.13, 22.52], [0.51, 3.68, 22.86], [1.42, 6.14, 22.78], [3.22, 13.26, 24.07], [2.19, 15.98, 24.51], [1.7, 0.67, 22.77], [4.19, 10.6, 22.99], [1.41, 10.52, 22.98], [4.43, 0.75, 22.89], [3.18, 18.48, 23.21], [5.24, 8.71, 23.44], [4.76, 15.58, 23.52], [4.15, 5.78, 23.23], [2.81, 14.48, 25.25], [5.45, 4.92, 24.11], [1.39, 13.87, 26.05], [2.6, 10.75, 24.97], [1.86, 4.52, 25.01], [0.5, 0.91, 24.79], [2.02, 18.8, 25.05], [4.04, 9.11, 25.27], [1.32, 8.99, 25.48], [4.65, 18.63, 25.05], [4.55, 3.83, 25.11], [0.27, 6.45, 25.23], [4.02, 14.69, 26.6], [2.72, 1.99, 24.87], [2.39, 7.11, 25.4], [0.86, 17.25, 25.84], [2.54, 3.3, 26.14], [3.42, 4.44, 27.3], [0.98, 2.83, 26.89], [1.86, 8.46, 46.7], [4.74, 6.96, 46.29], [3.82, 8.95, 46.17], [5.09, 11.09, 46.09], [3.92, 12.14, 45.17], [0.92, 7.45, 45.57], [2.71, 13.51, 44.98], [4.0, 15.46, 44.64], [3.13, 10.49, 44.53], [0.13, 8.78, 44.34], [2.97, 7.7, 44.26], [0.82, 15.69, 44.32], [0.97, 10.85, 44.25], [5.23, 12.95, 43.97], [1.41, 13.96, 43.39], [3.96, 9.06, 43.24], [2.97, 15.03, 42.65], [1.42, 7.3, 42.5], [1.94, 12.25, 42.47], [5.11, 10.52, 42.28], [2.41, 9.37, 42.1], [4.67, 7.63, 42.04], [4.17, 12.63, 41.94], [0.24, 14.64, 41.82], [4.07, 15.68, 41.16], [1.33, 10.8, 41.15], [2.46, 6.98, 40.48], [3.98, 9.01, 40.32], [3.49, 13.95, 40.21], [0.22, 12.21, 40.08], [2.96, 11.08, 40.04], [0.76, 9.34, 39.92], [1.24, 14.28, 39.8], [5.19, 6.55, 39.64], [1.33, 7.61, 38.97], [4.07, 12.5, 38.97], [2.95, 8.67, 38.3], [1.42, 10.71, 38.14], [1.91, 15.64, 38.02], [5.17, 13.91, 37.9], [2.44, 12.78, 37.86], [4.64, 11.04, 37.73], [4.16, 15.98, 37.62], [0.21, 8.24, 37.46], [4.07, 9.31, 36.79], [1.33, 14.19, 36.78], [2.46, 10.37, 36.11], [3.98, 12.41, 35.95], [3.49, 7.57, 35.84], [0.22, 15.6, 35.71], [2.96, 14.48, 35.67], [0.76, 12.74, 35.55], [1.24, 7.9, 35.43], [5.19, 9.94, 35.27], [1.33, 11.0, 34.6], [4.07, 15.89, 34.6], [2.95, 12.07, 33.93], [1.42, 14.1, 33.77], [1.91, 9.27, 33.65], [5.17, 7.53, 33.53], [2.44, 6.4, 33.49], [4.64, 14.43, 33.36], [4.16, 9.6, 33.25], [0.21, 11.64, 33.09], [4.05, 12.7, 32.35], [1.32, 7.84, 32.39], [2.48, 13.81, 31.77], [3.97, 15.75, 31.62], [3.4, 10.99, 31.52], [0.2, 9.21, 31.37], [3.05, 8.14, 31.25], [0.72, 16.13, 31.19], [1.12, 11.33, 30.98], [5.28, 13.32, 30.9], [1.32, 14.41, 30.29], [4.06, 9.66, 30.28], [2.83, 15.55, 29.63], [1.63, 7.55, 29.39], [1.81, 12.73, 29.17], [5.16, 10.77, 29.19], [2.5, 9.75, 29.12], [5.14, 7.81, 28.45], [5.46, 12.99, 27.82], [0.18, 15.12, 28.69], [4.01, 16.02, 28.26], [2.54, 11.33, 28.16], [2.71, 7.12, 27.46], [5.22, 9.61, 27.14], [3.91, 11.57, 26.95], [1.17, 11.29, 26.88], [1.86, 18.23, 46.7], [4.74, 16.73, 46.29], [3.82, 18.72, 46.17], [5.09, 1.32, 46.09], [3.92, 2.37, 45.17], [0.92, 17.22, 45.57], [2.71, 3.74, 44.98], [4.0, 5.69, 44.64], [3.13, 0.72, 44.53], [0.13, 18.55, 44.34], [2.97, 17.47, 44.26], [0.82, 5.92, 44.32], [0.97, 1.08, 44.25], [5.23, 3.18, 43.97], [1.41, 4.19, 43.39], [3.96, 18.83, 43.24], [2.97, 5.26, 42.65], [1.42, 17.07, 42.5], [1.94, 2.48, 42.47], [5.11, 0.75, 42.28], [2.41, 19.14, 42.1], [4.67, 17.4, 42.04], [4.17, 2.86, 41.94], [0.24, 4.87, 41.82], [4.07, 5.91, 41.16], [1.33, 1.03, 41.15], [2.46, 16.75, 40.48], [3.98, 18.78, 40.32], [3.49, 4.18, 40.21], [0.22, 2.44, 40.08], [2.96, 1.31, 40.04], [0.76, 19.11, 39.92], [1.24, 4.51, 39.8], [5.19, 16.32, 39.64], [1.33, 17.38, 38.97], [4.07, 2.73, 38.97], [2.95, 18.44, 38.3], [1.42, 0.94, 38.14], [1.91, 5.87, 38.02], [5.17, 4.14, 37.9], [2.44, 3.01, 37.86], [4.64, 1.27, 37.73], [4.16, 6.21, 37.62], [0.21, 18.01, 37.46], [4.07, 19.08, 36.79], [1.33, 4.42, 36.78], [2.46, 0.6, 36.11], [3.98, 2.64, 35.95], [3.49, 17.34, 35.84], [0.22, 5.83, 35.71], [2.96, 4.71, 35.67], [0.76, 2.97, 35.55], [1.24, 17.67, 35.43], [5.19, 0.17, 35.27], [1.33, 1.23, 34.6], [4.07, 6.12, 34.6], [2.95, 2.3, 33.93], [1.42, 4.33, 33.77], [1.91, 19.04, 33.65], [5.17, 17.3, 33.53], [2.44, 16.17, 33.49], [4.64, 4.66, 33.36], [4.16, 19.37, 33.25], [0.21, 1.87, 33.09], [4.06, 2.93, 32.43], [1.33, 17.57, 32.42], [2.44, 3.97, 31.81], [4.02, 6.03, 31.66], [3.51, 1.16, 31.51], [0.25, 18.91, 31.34], [3.01, 17.87, 31.31], [0.76, 6.38, 31.17], [1.26, 1.49, 31.17], [5.2, 3.52, 31.0], [1.34, 4.54, 30.22], [4.11, 19.27, 30.23], [2.99, 5.66, 29.7], [1.43, 17.44, 29.44], [1.97, 2.81, 29.46], [5.28, 1.14, 29.35], [2.48, 19.48, 29.15], [4.74, 17.78, 28.8], [4.2, 3.12, 29.0], [0.13, 5.03, 28.81], [4.19, 6.13, 28.22], [1.41, 1.32, 28.21], [2.62, 17.14, 27.37], [3.8, 19.16, 27.13], [3.29, 1.76, 27.34], [0.61, 0.06, 27.01]], "relaxed_positions_A": [[3.65, 7.04, 7.6], [0.16, 5.18, 7.06], [5.08, 6.28, 8.24], [2.81, 11.96, 9.23], [0.2, 2.27, 9.05], [0.63, 7.69, 8.75], [0.79, 13.96, 8.91], [3.6, 3.03, 9.32], [1.78, 5.24, 9.23], [1.47, 10.36, 9.4], [4.47, 0.55, 9.53], [1.57, 0.43, 9.41], [4.08, 10.3, 9.48], [2.61, 8.44, 9.52], [0.21, 18.34, 9.77], [4.46, 5.44, 9.79], [4.04, 15.3, 9.83], [2.77, 4.37, 10.31], [5.34, 14.27, 10.35], [1.31, 3.13, 10.85], [2.8, 0.66, 11.16], [1.83, 12.81, 11.1], [5.44, 10.23, 11.18], [1.53, 8.38, 11.5], [4.36, 18.23, 11.52], [1.62, 18.22, 11.48], [4.28, 8.36, 11.56], [4.47, 12.76, 10.93], [0.66, 15.28, 11.64], [4.13, 3.13, 11.8], [2.78, 5.42, 11.79], [0.52, 1.04, 12.1], [3.26, 10.81, 12.16], [2.86, 16.43, 12.09], [0.1, 6.64, 12.06], [2.79, 12.48, 12.62], [0.07, 2.75, 12.75], [2.8, 8.71, 13.3], [0.03, 18.65, 13.36], [0.58, 4.41, 13.3], [3.45, 14.11, 13.13], [0.51, 9.78, 13.7], [1.47, 12.21, 13.74], [3.34, 19.48, 13.74], [2.03, 2.37, 13.81], [1.55, 6.95, 13.83], [4.35, 16.72, 13.84], [1.61, 16.67, 13.91], [4.28, 6.89, 13.91], [2.75, 5.15, 14.19], [0.08, 14.91, 14.2], [4.77, 2.1, 14.2], [4.2, 11.83, 14.29], [2.84, 1.27, 14.95], [0.1, 11.0, 15.04], [1.47, 0.44, 15.69], [2.81, 16.9, 15.78], [2.03, 10.17, 15.78], [0.02, 7.12, 15.8], [1.55, 5.38, 16.07], [4.35, 15.14, 16.08], [1.61, 15.09, 16.14], [4.28, 5.32, 16.16], [4.77, 9.9, 16.17], [0.6, 12.32, 16.24], [4.2, 0.06, 16.24], [3.25, 2.49, 16.28], [0.6, 17.61, 16.51], [3.25, 7.83, 16.58], [2.81, 13.27, 16.63], [0.02, 3.49, 16.64], [2.84, 9.52, 17.22], [0.1, 19.22, 17.29], [2.75, 5.72, 17.87], [0.08, 15.47, 17.89], [0.51, 1.38, 17.93], [3.34, 11.13, 18.01], [0.51, 6.71, 18.24], [1.47, 9.14, 18.27], [3.34, 16.42, 18.28], [2.03, 18.84, 18.34], [1.55, 3.88, 18.36], [4.35, 13.65, 18.37], [1.61, 13.6, 18.44], [4.28, 3.82, 18.44], [2.75, 2.08, 18.72], [0.08, 11.84, 18.74], [4.77, 18.57, 18.74], [4.2, 8.77, 18.83], [2.84, 17.74, 19.48], [0.1, 7.93, 19.57], [1.47, 16.91, 20.22], [2.81, 13.83, 20.31], [2.03, 7.1, 20.31], [0.02, 4.05, 20.33], [1.55, 2.31, 20.61], [4.35, 12.07, 20.61], [1.59, 12.07, 20.77], [4.34, 2.22, 20.64], [4.74, 6.84, 20.69], [0.58, 9.25, 20.77], [4.21, 16.35, 20.79], [3.33, 18.91, 20.79], [1.01, 14.63, 21.54], [3.17, 4.75, 21.01], [2.69, 10.07, 21.26], [0.16, 0.46, 21.07], [2.8, 6.38, 21.74], [0.04, 16.12, 21.99], [2.85, 2.55, 22.47], [0.09, 12.27, 22.43], [0.65, 17.69, 22.58], [3.22, 8.1, 22.55], [0.56, 3.61, 22.92], [1.41, 6.08, 22.75], [3.15, 13.27, 24.25], [2.29, 16.04, 24.67], [1.69, 0.69, 22.78], [4.18, 10.62, 23.0], [1.39, 10.53, 22.97], [4.44, 0.76, 22.89], [3.2, 18.48, 23.28], [5.21, 8.72, 23.48], [4.73, 15.5, 23.41], [4.14, 5.69, 23.19], [2.74, 14.49, 25.44], [5.45, 4.89, 24.12], [1.28, 13.95, 26.22], [2.55, 10.77, 25.02], [1.82, 4.53, 25.08], [0.46, 0.93, 24.72], [2.01, 18.86, 25.06], [3.98, 9.08, 25.27], [1.26, 8.98, 25.5], [4.65, 18.68, 25.07], [4.54, 3.84, 25.15], [0.23, 6.46, 25.19], [3.96, 14.67, 26.81], [2.73, 2.03, 24.86], [2.36, 7.1, 25.41], [0.92, 17.35, 26.01], [2.53, 3.27, 26.19], [3.42, 4.43, 27.33], [0.95, 2.75, 26.9], [1.88, 8.42, 46.77], [4.76, 6.92, 46.36], [3.84, 8.91, 46.23], [5.11, 11.04, 46.16], [3.94, 12.09, 45.24], [0.94, 7.4, 45.64], [2.72, 13.46, 45.05], [4.02, 15.41, 44.7], [3.15, 10.45, 44.59], [0.15, 8.73, 44.4], [2.99, 7.66, 44.32], [0.84, 15.64, 44.39], [0.99, 10.81, 44.32], [5.25, 12.91, 44.04], [1.43, 13.92, 43.46], [3.98, 9.02, 43.31], [2.99, 14.98, 42.72], [1.44, 7.25, 42.57], [1.96, 12.21, 42.54], [5.13, 10.47, 42.35], [2.43, 9.32, 42.17], [4.69, 7.58, 42.1], [4.19, 12.58, 42.0], [0.26, 14.59, 41.89], [4.09, 15.64, 41.22], [1.35, 10.75, 41.22], [2.48, 6.94, 40.55], [4.0, 8.97, 40.39], [3.51, 13.9, 40.28], [0.24, 12.16, 40.15], [2.98, 11.04, 40.11], [0.78, 9.3, 39.99], [1.26, 14.23, 39.87], [5.21, 6.5, 39.71], [1.35, 7.57, 39.04], [4.09, 12.45, 39.04], [2.97, 8.63, 38.36], [1.44, 10.67, 38.21], [1.93, 15.6, 38.09], [5.19, 13.86, 37.96], [2.46, 12.74, 37.92], [4.66, 11.0, 37.8], [4.18, 15.93, 37.69], [0.23, 8.2, 37.53], [4.09, 9.26, 36.85], [1.35, 14.15, 36.85], [2.48, 10.33, 36.18], [4.0, 12.36, 36.02], [3.51, 7.53, 35.91], [0.24, 15.56, 35.78], [2.98, 14.43, 35.74], [0.78, 12.69, 35.62], [1.26, 7.86, 35.5], [5.21, 9.89, 35.34], [1.35, 10.96, 34.67], [4.09, 15.84, 34.67], [2.97, 12.02, 33.99], [1.44, 14.06, 33.84], [1.93, 9.22, 33.72], [5.19, 7.49, 33.59], [2.46, 6.36, 33.55], [4.66, 14.39, 33.43], [4.18, 9.56, 33.32], [0.23, 11.59, 33.16], [4.08, 12.65, 32.41], [1.35, 7.79, 32.47], [2.51, 13.73, 31.81], [4.01, 15.72, 31.67], [3.48, 10.95, 31.55], [0.25, 9.12, 31.37], [3.06, 8.11, 31.32], [0.78, 16.08, 31.3], [1.19, 11.28, 31.06], [5.3, 13.28, 30.93], [1.35, 14.39, 30.34], [4.1, 9.59, 30.3], [2.84, 15.52, 29.69], [1.58, 7.54, 29.48], [1.85, 12.71, 29.22], [5.18, 10.74, 29.24], [2.51, 9.73, 29.17], [5.0, 7.82, 28.63], [5.37, 12.94, 28.0], [0.19, 15.14, 28.8], [4.01, 15.99, 28.34], [2.47, 11.29, 28.19], [2.67, 7.11, 27.47], [5.16, 9.56, 27.18], [3.84, 11.48, 26.99], [1.12, 11.27, 26.91], [1.88, 18.19, 46.77], [4.76, 16.69, 46.36], [3.84, 18.68, 46.23], [5.11, 1.27, 46.16], [3.94, 2.32, 45.24], [0.94, 17.17, 45.64], [2.72, 3.69, 45.05], [4.02, 5.64, 44.7], [3.15, 0.68, 44.59], [0.15, 18.5, 44.4], [2.99, 17.43, 44.32], [0.84, 5.87, 44.39], [0.99, 1.04, 44.32], [5.25, 3.14, 44.04], [1.43, 4.15, 43.46], [3.98, 18.78, 43.31], [2.99, 5.21, 42.72], [1.44, 17.02, 42.57], [1.96, 2.44, 42.54], [5.13, 0.7, 42.35], [2.43, 19.09, 42.17], [4.69, 17.35, 42.1], [4.19, 2.81, 42.0], [0.26, 4.82, 41.89], [4.09, 5.87, 41.22], [1.35, 0.98, 41.22], [2.48, 16.71, 40.55], [4.0, 18.74, 40.39], [3.51, 4.13, 40.28], [0.24, 2.39, 40.15], [2.98, 1.27, 40.11], [0.78, 19.07, 39.99], [1.26, 4.46, 39.87], [5.21, 16.27, 39.71], [1.35, 17.34, 39.04], [4.09, 2.68, 39.04], [2.97, 18.4, 38.36], [1.44, 0.9, 38.21], [1.93, 5.83, 38.09], [5.19, 4.09, 37.96], [2.46, 2.97, 37.92], [4.66, 1.23, 37.8], [4.18, 6.16, 37.69], [0.23, 17.97, 37.53], [4.09, 19.03, 36.85], [1.35, 4.38, 36.85], [2.48, 0.56, 36.18], [4.0, 2.59, 36.02], [3.51, 17.3, 35.91], [0.24, 5.79, 35.78], [2.98, 4.66, 35.74], [0.78, 2.92, 35.62], [1.26, 17.63, 35.5], [5.21, 0.12, 35.34], [1.35, 1.19, 34.67], [4.09, 6.07, 34.67], [2.97, 2.25, 33.99], [1.44, 4.29, 33.84], [1.93, 18.99, 33.72], [5.19, 17.26, 33.59], [2.46, 16.13, 33.55], [4.66, 4.62, 33.43], [4.18, 19.33, 33.32], [0.23, 1.82, 33.16], [4.1, 2.89, 32.51], [1.37, 17.52, 32.51], [2.5, 3.92, 31.83], [4.04, 5.98, 31.7], [3.57, 1.17, 31.54], [0.27, 18.86, 31.37], [3.03, 17.87, 31.39], [0.81, 6.31, 31.27], [1.31, 1.45, 31.22], [5.26, 3.5, 31.07], [1.34, 4.52, 30.29], [4.12, 19.24, 30.3], [2.95, 5.61, 29.73], [1.42, 17.44, 29.52], [1.92, 2.8, 29.47], [5.25, 1.09, 29.34], [2.48, 19.51, 29.25], [4.69, 17.75, 28.91], [4.17, 3.12, 29.09], [0.1, 5.07, 28.89], [4.13, 6.12, 28.28], [1.39, 1.29, 28.25], [2.63, 17.16, 27.44], [3.83, 19.18, 27.23], [3.26, 1.78, 27.37], [0.67, -0.08, 27.09]], "largest_force_eV_per_A": 0.056}, "notes_on_the_results": {"warnings": ["Bi₂MoO₆'s bare levels, and so the dipole, are those of its partly filled plane, and may be far from a real surface's. So may the line-up, where the crystals hardly bond.", "GdGaO₃'s bare levels, and so the dipole, are those of its partly filled plane, and may be far from a real surface's. So may the line-up, where the crystals hardly bond.", "The joined cell has rearranged, moving an atom of O in Bi₂MoO₆ by 2.0 Å and an atom of O in GdGaO₃ by 1.6 Å, and another search could end elsewhere.", "Alone, the slab of Bi₂MoO₆ has rearranged, moving an atom of O by 1.5 Å. Its bare levels are that slab's, and the work is measured against it."]}, "run_times": ["structure search with the learned potential PET-MAD and D3 (324 atoms): 2,601 s on 16 vCPUs (AMD EPYC).", "r²SCAN+rVV10 potentials and edges of a bulk crystal in our DFT code (36 atoms): 11 s on 16 vCPUs (AMD EPYC).", "HSE06 band edges of a bulk crystal in our DFT code (36 atoms): 47 s on 60 vCPUs (AMD EPYC).", "r²SCAN+rVV10 potentials and edges of a bulk crystal in our DFT code (20 atoms): 6 s on 16 vCPUs (AMD EPYC).", "HSE06 band edges of a bulk crystal in our DFT code (20 atoms): 21 s on 60 vCPUs (AMD EPYC).", "r²SCAN+rVV10 relaxation of a slab in our DFT code, 9 runs (324 atoms): 1,698 to 12,255 s each on 60 vCPUs (AMD EPYC, Intel Xeon).", "r²SCAN+rVV10 single point of a slab in our DFT code, 3 runs (324 atoms): 1,421 to 2,418 s each on 60 vCPUs (AMD EPYC, Intel Xeon).", "r²SCAN+rVV10 relaxation of a slab in our DFT code, 2 runs (144 atoms): 376 to 557 s each on 16 vCPUs (Intel Xeon).", "r²SCAN+rVV10 single point of a slab in our DFT code, 2 runs (144 atoms): 117 to 216 s each on 16 vCPUs (AMD EPYC, Intel Xeon).", "r²SCAN+rVV10 relaxation of a slab in our DFT code, 2 runs (180 atoms): 3,012 to 3,730 s each on 16 vCPUs (Intel Xeon).", "r²SCAN+rVV10 single point of a slab in our DFT code, 2 runs (180 atoms): 996 to 1,131 s each on 16 vCPUs (Intel Xeon)."]}